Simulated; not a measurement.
{"material": "amorphous Si₅₅Mg₄₅ oxynitride with 32% N", "family": "silicate, aluminate and oxynitride glasses", "design": {"Al": 0, "Mg": 45, "Sr": 0, "La": 0, "Y": 0, "Sc": 0, "Ta": 0, "Ti": 0, "nitrogen": 32}, "nominal_atomic_percent": {"Si": 23.54, "Mg": 19.26, "O": 38.89, "N": 18.3}, "method": "One small cell of this glass, which a learned potential quenched from the melt. r²SCAN in the DFT code relaxed the atoms without spin, in a cell whose volume the potential had set, and HSE06 was run on the result. A gap lies between a cell's highest filled and lowest empty levels at Γ, so tail and defect states count. The formation energy is from the elements' crystals and O₂ and N₂ molecules, with no correction. The quench is many orders of magnitude faster than any real melt's, and the glass has no hydrogen or pores, so a deposited film may be denser or lighter. This composition may crystallise, unmix or lose nitrogen when it is really melted.", "check_against_measurements": "None of these values has been checked against measurements.", "atoms_in_the_cell": {"Mg": 15, "N": 14, "O": 30, "Si": 18}, "shows_crystalline_order": false, "formation_energy_ev_per_atom": -2.286, "r2scan_gap_ev": 3.455, "hse06_gap_ev": 4.331, "relaxation": {"converged": true, "steps": 4, "energy_change_ev": -0.077, "largest_force_left_ev_per_angstrom": 0.05}, "structure_from_the_learned_potential": {"cubic_cell_side_angstrom": 9.723, "positions_angstrom": {"Mg": [[6.758, 0.224, 3.565], [8.501, 5.59, 4.295], [7.075, 2.636, 1.945], [0.083, 8.419, 4.292], [6.78, 6.367, 1.287], [3.835, 1.195, 6.264], [3.612, 8.857, 4.243], [8.963, 6.486, 8.931], [1.213, 3.092, 7.714], [0.063, 9.617, 7.436], [6.189, 9.02, 6.615], [2.466, 9.529, 1.033], [3.733, 4.665, 0.094], [4.774, 1.39, 9.406], [7.166, 1.632, 7.278]], "N": [[4.967, 7.571, 7.771], [0.101, 4.912, 7.277], [3.079, 8.653, 9.013], [2.45, 6.54, 6.909], [4.643, 6.611, 0.802], [2.504, 5.496, 2.382], [6.884, 5.782, 8.534], [3.308, 1.126, 4.144], [0.424, 0.519, 5.091], [5.683, 9.296, 0.224], [4.418, 6.264, 3.776], [8.094, 7.923, 0.556], [0.502, 9.669, 1.199], [8.391, 2.358, 3.523]], "O": [[0.196, 6.7, 5.15], [1.319, 2.789, 3.765], [5.295, 3.422, 9.461], [7.616, 3.346, 8.128], [6.506, 6.968, 5.859], [3.106, 8.282, 2.44], [7.898, 1.105, 0.511], [7.389, 0.672, 5.441], [7.724, 9.534, 8.003], [8.928, 2.513, 6.299], [7.051, 6.463, 3.288], [8.354, 8.981, 3.086], [9.653, 4.744, 2.856], [3.458, 1.551, 1.305], [2.878, 4.139, 8.076], [4.115, 3.536, 3.079], [0.602, 5.74, 0.399], [5.315, 1.098, 7.41], [0.396, 1.479, 8.649], [7.287, 4.365, 1.02], [0.182, 2.69, 1.275], [0.333, 7.281, 2.505], [2.153, 2.11, 6.313], [4.886, 5.095, 6.711], [5.559, 8.597, 4.279], [2.851, 4.524, 5.235], [0.121, 7.673, 7.561], [5.659, 1.553, 2.707], [7.551, 4.618, 5.655], [3.23, 9.008, 6.184]], "Si": [[3.699, 6.797, 2.22], [8.458, 4.052, 6.808], [3.267, 7.982, 7.448], [5.908, 6.239, 7.251], [0.863, 5.809, 1.941], [7.308, 9.303, 9.606], [6.71, 4.232, 9.218], [0.021, 3.075, 2.851], [9.156, 8.499, 1.748], [1.777, 1.594, 4.808], [3.254, 5.034, 6.762], [9.599, 1.3, 0.458], [0.713, 6.42, 6.679], [8.731, 1.517, 4.956], [4.064, 1.9, 2.801], [4.655, 8.046, 9.46], [5.9, 6.99, 4.284], [3.416, 4.83, 3.744]]}}, "structure_relaxed_by_dft": {"cubic_cell_side_angstrom": 9.723, "positions_angstrom": {"Mg": [[6.743, 0.195, 3.546], [8.508, 5.585, 4.302], [7.078, 2.637, 1.961], [0.071, 8.406, 4.291], [6.771, 6.381, 1.272], [3.831, 1.203, 6.261], [3.611, 8.843, 4.261], [8.976, 6.488, 8.957], [1.193, 3.091, 7.712], [0.054, 9.631, 7.419], [6.174, 9.023, 6.621], [2.467, 9.525, 1.037], [3.754, 4.696, 0.05], [4.755, 1.375, 9.37], [7.159, 1.633, 7.263]], "N": [[4.969, 7.588, 7.778], [0.086, 4.915, 7.284], [3.096, 8.695, 9.013], [2.439, 6.54, 6.931], [4.627, 6.627, 0.795], [2.499, 5.529, 2.406], [6.905, 5.782, 8.526], [3.308, 1.114, 4.132], [0.42, 0.514, 5.097], [5.682, 9.313, 0.234], [4.443, 6.25, 3.762], [8.105, 7.93, 0.557], [0.513, 9.692, 1.24], [8.412, 2.342, 3.512]], "O": [[0.191, 6.699, 5.171], [1.332, 2.776, 3.75], [5.289, 3.428, 9.422], [7.605, 3.34, 8.12], [6.511, 6.945, 5.86], [3.118, 8.284, 2.46], [7.914, 1.101, 0.521], [7.379, 0.671, 5.419], [7.72, 9.54, 8.0], [8.923, 2.491, 6.314], [7.067, 6.459, 3.288], [8.35, 8.977, 3.092], [9.663, 4.745, 2.866], [3.465, 1.545, 1.295], [2.86, 4.122, 8.061], [4.107, 3.532, 3.057], [0.613, 5.726, 0.405], [5.32, 1.091, 7.392], [0.417, 1.483, 8.667], [7.268, 4.368, 1.006], [0.174, 2.722, 1.257], [0.336, 7.286, 2.5], [2.139, 2.106, 6.301], [4.865, 5.102, 6.765], [5.557, 8.574, 4.297], [2.872, 4.521, 5.235], [0.116, 7.675, 7.582], [5.66, 1.548, 2.712], [7.555, 4.578, 5.626], [3.207, 9.006, 6.187]], "Si": [[3.707, 6.803, 2.229], [8.456, 4.052, 6.799], [3.261, 7.988, 7.459], [5.903, 6.248, 7.265], [0.866, 5.81, 1.947], [7.308, 9.31, 9.611], [6.705, 4.236, 9.203], [0.031, 3.076, 2.843], [9.161, 8.511, 1.751], [1.778, 1.582, 4.799], [3.239, 5.037, 6.763], [9.614, 1.304, 0.475], [0.703, 6.425, 6.705], [8.727, 1.506, 4.953], [4.066, 1.892, 2.788], [4.653, 8.067, 9.459], [5.917, 6.971, 4.288], [3.426, 4.832, 3.74]]}}, "run_times": ["a learned potential's quench at 7 K/ps in LAMMPS, 4 melts to a run, 4 runs (397 to 404 atoms): 4,536 to 4,929 s each on 4 vCPUs (AMD EPYC).", "a learned potential's quench of 6 small cells in LAMMPS (77 atoms): 355 s on 4 vCPUs (AMD EPYC).", "r²SCAN relaxation, 6 runs (77 atoms): 13 to 45 s each on 16 vCPUs (AMD EPYC).", "r²SCAN single point, 6 runs (77 atoms): 5 to 9 s each on 16 vCPUs (AMD EPYC).", "HSE06 single point, 6 runs (77 atoms): 15 to 44 s each on 16 vCPUs (AMD EPYC, Intel Xeon)."]}